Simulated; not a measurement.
{"property": "segregation of a dopant, solute or vacancy to a planar fault", "host": "Nb", "host_structure": "bcc", "fault": "top of the slip by 1/2[1 -1 1] on (1 1 0)", "guest": "Pb on a site of Nb", "series": ["Guests on sites of Nb at the top of the slip by 1/2[1 -1 1] on (1 1 0) in bcc Nb"], "definition": "A segregation energy is that of the cell with the guest at a site, less that with it at the reference, 10.6 Å from the fault's middle. A negative one means that the fault binds the guest. The crystal has slipped by 0.50 of the vector, where its energy is highest, so a negative one lowers the barrier to slip.", "method": "r²SCAN, with plane waves and PAW, in a fixed periodic cell of 108 sites, in which the faults lie 21 Å apart and the guest 9.3 Å from its images. The learned potential PET-MAD, which knows no charge, relaxed 15 starts, with the guest or its neighbours pushed off each site. r²SCAN relaxed every atom, from each ideal site, keeping each start's symmetry, with each atomic plane's centre held sideways. The plane waves faded out smoothly about a cutoff of 330 eV, with Gaussian smearing of 0.2 eV, and energies are taken to zero width. It was relaxed on 4×3×1 k-points, and its energy is on 7×6×2 (generalised). The DFT code's search for lower electronic states ran on each final structure, on the coarser mesh, and included magnetic ones. PBEsol and RPBE repeated the main sites as single points on r²SCAN's structures, at 300 and 300 eV. The structures were scaled by 0.991 for PBEsol and 1.008 for RPBE, which brings the pure host to that functional's own volume. There is no spin–orbit coupling, and no vibration or temperature. Neighbours are listed out to 3.49 Å, or to 1.22 times the nearest one's distance if that is more.", "known_errors": "These segregation energies haven't been checked against measurements. Wider or longer cells, or denser k-meshes, moved the energies of ten substitutional solutes in nonmagnetic elemental metals by 0.005 eV (5%) on average, and at most by 0.02. Larger cells weren't tried in compounds. A search with three times the starts and no symmetry changed one of 13 cases drawn at random, none of them an interstitial, by over 0.01 eV. That was Ni in TiN, by 0.06, which can leave its site in several directions. A metal's expansion is an estimate, corrected by the finer mesh's stress and a guessed stiffness, and can differ by 0.05 Å from its relaxed structure's.", "segregation_energy_on_the_site_nearest_the_fault's_middle_eV": {"r2SCAN": 0.074, "PBEsol": 0.023, "RPBE": 0.022}, "agreement": "The methods agree on the sign. They span 0.052, or 131% of their mean size.", "sites": [{"height_ang": -1.25, "segregation_energy_eV": {"r2SCAN": 0.074, "PBEsol": 0.023, "RPBE": 0.022}, "r2SCAN": {"without_the_guest": {"neighbours_ang": "4 Nb at 2.861, 2 Nb at 2.868, 2 Nb at 2.882, 2 Nb at 3.304, 2 Nb at 3.310", "bader_charge_e": -0.02}, "neighbours_ang": "1 Nb at 2.918, 1 Nb at 2.925, 2 Nb at 2.959, 2 Nb at 2.963, 1 Nb at 2.969, 1 Nb at 2.984, 1 Nb at 3.229, 1 Nb at 3.248, 2 Nb at 3.258", "move_off_the_site_ang": 0.09, "bader_charge_e": -0.94, "segregation_on_the_coarser_mesh_eV": 0.075}}, {"height_ang": -3.6, "segregation_energy_eV": {"r2SCAN": 0.22, "PBEsol": 0.204, "RPBE": 0.197}, "r2SCAN": {"without_the_guest": {"neighbours_ang": "2 Nb at 2.846, 4 Nb at 2.861, 2 Nb at 2.868, 2 Nb at 3.291, 2 Nb at 3.304, 2 Nb at 3.310", "bader_charge_e": 0.02}, "neighbours_ang": "1 Nb at 2.948, 1 Nb at 2.953, 2 Nb at 2.958, 2 Nb at 2.964, 2 Nb at 2.981, 1 Nb at 3.269, 1 Nb at 3.282, 2 Nb at 3.292, 1 Nb at 3.314, 1 Nb at 3.320", "move_off_the_site_ang": 0.0, "bader_charge_e": -0.94, "segregation_on_the_coarser_mesh_eV": 0.224}}, {"height_ang": -5.91, "segregation_energy_eV": {"r2SCAN": 0.117}, "r2SCAN": {"without_the_guest": {"neighbours_ang": "2 Nb at 2.846, 6 Nb at 2.862, 2 Nb at 3.291, 4 Nb at 3.305", "bader_charge_e": 0.01}, "neighbours_ang": "4 Nb at 2.960, 4 Nb at 2.966, 3 Nb at 3.296, 1 Nb at 3.301, 1 Nb at 3.309, 1 Nb at 3.314", "move_off_the_site_ang": 0.03, "bader_charge_e": -0.96, "segregation_on_the_coarser_mesh_eV": 0.115}}, {"height_ang": -8.25, "segregation_energy_eV": {"r2SCAN": -0.011}, "r2SCAN": {"without_the_guest": {"neighbours_ang": "8 Nb at 2.862, 6 Nb at 3.305", "bader_charge_e": 0.0}, "neighbours_ang": "7 Nb at 2.971, 1 Nb at 2.977, 2 Nb at 3.292, 4 Nb at 3.309", "move_off_the_site_ang": 0.0, "bader_charge_e": -0.96, "segregation_on_the_coarser_mesh_eV": 0.0}}, {"height_ang": -10.59, "role": "the reference", "stands_at_eV": 0.0, "r2SCAN": {"without_the_guest": {"neighbours_ang": "8 Nb at 2.861, 6 Nb at 3.304", "bader_charge_e": 0.0}, "neighbours_ang": "8 Nb at 2.971, 2 Nb at 3.292, 4 Nb at 3.304", "move_off_the_site_ang": 0.0, "bader_charge_e": -0.96}}], "change_in_the_fault's_energy_for_each_percent_of_those_sites_mJ_per_m2": {"about": "It's an estimate for dilute guests spread at random, with no segregation. One part sums the energies on the 6 atomic planes of Nb nearest the fault, and is uncertain by about 1.4, from the reference alone. The other is from the fault's own stress, as each per cent changes the lattice by +0.099%, taken as alike along all axes.", "r2SCAN": 18.9, "its_parts": {"from_the_sites": 17.0, "from_the_lattice": 1.9}}, "relaxation_volume_at_the_reference_from_the_cell's_pressure_r2SCAN_ang3": 5.4, "clean_fault_r2SCAN": {"energy_mJ_per_m2": 670, "expansion_along_the_normal_ang": 0.15, "volume_for_each_site_ang3": 18.16}, "perfect_crystal_r2SCAN": {"space_group": "Im-3m (229)", "unstrained_cell_to_which_the_indices_refer": {"a_ang": 3.304, "b_ang": 3.304, "c_ang": 3.304, "alpha": 90.0, "beta": 90.0, "gamma": 90.0}, "bulk_modulus_at_fixed_shape_and_sites_GPa": 174}, "structures_r2SCAN": {"about": "The atoms are those nearest the guest, in Å from it, with z along the fault's normal.", "cell_ang": [[7.629, -5.395, 0.0], [1.907, 10.79, 0.0], [-1.431, 0.0, 21.181]], "at_a_height_of_-1.25_ang": ["Pb 0.000 0.000 0.000", "Nb -1.013 -1.371 -2.368", "Nb 1.013 1.398 -2.361", "Nb 1.443 0.063 2.580", "Nb -2.958 0.072 0.094", "Nb -1.450 -0.016 2.582", "Nb 2.961 -0.049 0.086", "Nb 0.962 -2.807 0.107", "Nb -0.958 2.823 0.123", "Nb -1.904 -2.606 0.092", "Nb 1.899 2.632 0.095", "Nb 1.912 -1.351 -2.264", "Nb -1.908 1.371 -2.259", "Nb -0.484 -2.734 2.631", "Nb 0.480 2.769 2.642", "Nb 2.368 -2.649 2.609", "Nb -2.380 2.673 2.619", "Nb 0.001 0.012 -4.605", "Nb -0.006 -4.032 -2.240", "Nb 0.003 4.057 -2.237", "Nb -3.845 -1.326 -2.271", "Nb 3.835 1.350 -2.275", "Nb -3.811 2.712 0.105", "Nb -4.290 0.015 2.615", "Nb -3.334 -2.720 2.602", "Nb 3.349 2.736 2.601", "Nb 0.475 -1.318 4.937", "Nb -0.487 1.346 4.943"], "at_the_reference": ["Pb 0.000 0.000 0.000", "Nb 0.991 1.392 -2.428", "Nb -0.991 -1.392 2.428", "Nb 2.971 -0.001 -0.003", "Nb -2.971 0.001 0.003", "Nb -0.985 2.804 -0.002", "Nb 0.994 1.394 2.430", "Nb -0.994 -1.394 -2.430", "Nb 0.985 -2.804 0.002", "Nb 1.904 2.685 -0.003", "Nb -1.904 -2.685 0.003", "Nb -1.903 1.350 2.338", "Nb 1.903 -1.350 -2.338", "Nb -1.903 1.349 -2.341", "Nb 1.903 -1.349 2.341", "Nb 3.815 -2.697 0.000", "Nb -0.004 4.050 2.351", "Nb -0.003 4.047 -2.356", "Nb 3.821 1.342 2.352", "Nb -3.821 -1.342 -2.352", "Nb 0.003 -4.047 2.356", "Nb 0.004 -4.050 -2.351", "Nb 3.822 1.344 -2.355", "Nb -3.822 -1.344 2.355", "Nb 0.003 0.000 -4.691", "Nb -0.003 0.000 4.691"]}, "run_times": ["r²SCAN relaxation of the perfect crystal, in the DFT code (1 atoms): 10 s on 8 vCPUs (AMD EPYC).", "r²SCAN single points of the perfect crystal, in the DFT code (9 atoms): 92 s on 8 vCPUs (AMD EPYC).", "r²SCAN relaxations and single points along a slip, in the DFT code (9 atoms): 544 s on 16 vCPUs (AMD EPYC).", "a search of a guest's sites and forms on the learned potential PET-MAD (108 atoms): 29 s on 16 vCPUs (AMD EPYC).", "r²SCAN runs of the wide cell without a guest, in the DFT code, 2 runs (108 atoms): 439 to 628 s each on 16 vCPUs (AMD EPYC, Intel Xeon).", "r²SCAN relaxation and single point of a guest at one site, in the DFT code, 5 runs (108 atoms): 979 to 1,490 s each on 16 vCPUs (AMD EPYC, AMD EPYC 9755).", "PBEsol search for the perfect crystal's volume, in the DFT code (1 atoms): 4 s on 8 vCPUs (AMD EPYC).", "PBEsol single points on r²SCAN's structures, in the DFT code, 3 runs (108 atoms): 422 to 674 s each on 16 vCPUs (AMD EPYC, Intel Xeon).", "RPBE search for the perfect crystal's volume, in the DFT code (1 atoms): 4 s on 8 vCPUs (AMD EPYC).", "RPBE single points on r²SCAN's structures, in the DFT code, 3 runs (108 atoms): 588 to 1,455 s each on 16 vCPUs (AMD EPYC 9755, Intel Xeon, Intel Xeon Platinum 8259CL)."]}